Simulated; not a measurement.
{"formula": "RaZn(CO3)F2", "space_group": "P6_3/m", "property": "effective masses", "method": {"name": "r²SCAN without spin–orbit coupling or phonons, as the bare bands' conductivity masses, averaged over each edge's carriers at 300 K", "program": "The DFT code and BoltzTraP2 26.3.1"}, "notes": ["A carrier's mass is the harmonic mean over directions.", "The distance to the next band is the least at one k-point, among the states within 0.1 eV of the edge.", "A density-of-states mass gives the effective density of states at 300 K, and can lie under the conductivity mass where a band isn't parabolic.", "The remaining notes are on the crystal's structure and ground state.", "Nearly all the compounds of Ra from which the hull is built are copies of like elements' compounds, so a missing competing phase is likelier than usual.", "The gap in r²SCAN is typically 20 to 30% too narrow, by our tests."], "caution": "Some of these results are doubtful; see the notes after them.", "structure": {"cell": {"a": 4.907, "c": 10.123}, "sites": [["Ra", "2b", 0, 0, 0], ["Zn", "2c", "1/3", "2/3", 0.25], ["C", "2d", "2/3", "1/3", 0.25], ["O", "6h", 0.3829, 0.1015, 0.25], ["F", "4f", "1/3", "2/3", 0.0513]], "relaxed_in": "r²SCAN", "starting_structure": "a guess, made by putting other elements into another crystal's structure, with its cell estimated from like compounds, by learned potentials and a fit to DFT's volumes"}, "values": {"electron_mass_mₑ": 0.5, "electron_masses_by_direction_mₑ": {"in the ab plane": 0.47, "along c": 0.57}, "electron_density_of_states_mass_mₑ": 0.49, "effective_density_of_conduction_states_at_300_K_per_cm3": 8.7e+18, "conduction_bottom_at": "Γ", "distance_to_the_next_conduction_band_eV": 0.59, "hole_mass_mₑ": 36, "hole_masses_by_direction_mₑ": {"in the ab plane": 46, "along c": 26}, "hole_density_of_states_mass_mₑ": 31, "effective_density_of_valence_states_at_300_K_per_cm3": 4.4e+21, "valence_top_at": "Γ", "distance_to_the_next_valence_band_eV": 0.0}, "ground_state": {"method": "r²SCAN", "program": "dft", "energy_above_hull_meV_per_atom": 0, "magnetic_order": "none"}, "notes_on_the_results": {"notes": ["HSE06 puts the valence top at M, so the holes' masses may differ from these."], "on_the_method": {"known_error": "We have no test on bands as narrow as its holes', whose masses depend strongly on the functional, and whose real carriers often hop as small polarons, while in our tests the electrons' masses of 12 semiconductors were 8% off HSE06's."}}, "run_times": {"this_property": ["r²SCAN single point with band energies (16 atoms, 75 k-points, bands at 42 k-points): 14 s on 4 vCPUs (Intel Xeon).", "r²SCAN single point with band energies, 4 runs (16 atoms, 75 k-points): from 9 s (bands at 66 k-points) to 32 s (bands at 320 k-points) on 16 vCPUs (Intel Xeon), summing to 83 s.", "BoltzTraP2, band interpolation and Boltzmann transport (16 atoms, 3 bands, 177 irreducible k-points): 4 s on 4 vCPUs (Intel Xeon).", "Together these used 23 vCPU-minutes."]}}